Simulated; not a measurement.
{"subject": "Segregation of Y to the Σ5 (210)[001] symmetric tilt boundary of Mo (bcc)", "series": ["Guests at the Σ5 (210)[001] symmetric tilt boundary of Mo (bcc), in which the guest changes", "Y at the grain boundaries of Mo (bcc), in which the boundary changes", "Y at the Σ5 (210)[001] symmetric tilt boundary of bcc metals, in which the host changes"], "method": "Plane-wave PAW r²SCAN, at a cutoff of 450 eV, with no spin–orbit coupling, zero-point energy or entropy. The periodic cell has 146 sites and one guest for every 0.89 nm² of the boundary, 7.0 Å from its images. Its size is fixed, and its second boundary, whose atoms are held, is 13.1 Å away. The learned potential PET-MAD proposed forms at the boundary from 38 starts. r²SCAN relaxed 7 of those forms, mostly the likeliest to be lowest. The perfect crystal, in a cell of 128 sites, was searched likewise. The starts had the guest both on sites and in holes, and an atom that it replaces goes to the perfect crystal. A guest beside a vacancy wasn't tried, and a large one may lie lower there. Relaxations ran to 0.015 eV/Å, looser than the program's default, on 4 k-points with a Gaussian smearing of 0.25 eV. Each energy is a single point on 24 k-points, at a smearing of 0.15 eV, with a search for lower electronic states, extrapolated to no smearing. In those the program solves a few k-points and interpolates to the rest, which isn't its default, and the search's trials take a coarser mesh. The other cells' meshes are about as dense. The other methods are such single points on r²SCAN's lowest structures, scaled to their own volume of Mo: PBEsol (300 eV, lengths × 0.9932) and RPBE (300 eV, lengths × 1.008). Neighbours are an element's atoms up to 1.25 times as far as its nearest. A segregation energy is a form's energy less that of the guest's lowest form in the perfect crystal, so a negative one means that the boundary binds it. Whether the guest would dissolve or precipitate isn't tested.", "known_errors": "In our tests on 14 cases in metals, twice the area moved the lowest segregation energy by 0.04 eV on average (6% of the mean size, and at most 0.20 eV), and the change in the work of separation by 0.05 eV on average (5% of the mean size, and at most 0.39 eV). Harder searches on other potentials found a form over 0.05 eV lower, in the bulk or at the boundary, in none of 40 random cases, and on the faces in 1 of 40.", "lab_check": "This sort missed its lab check, of segregation energies in metals. Differences between guests' enthalpies in one metal were off by 0.43 eV, or 139% of their measured size. The median of three of our higher-energy boundaries stood for a polycrystal. Ours is the lowest site's energy at 0 K, while a measurement is made hot, and averages over many sites.", "clean_boundary": {"method": "r²SCAN", "crystal": "bcc", "sigma": 5, "disorientation_deg": 36.87, "energy_J_m2": 2.16, "excess_volume_A": 0.24, "work_of_separation_J_m2": 4.6, "roomiest_hole_radius_A": 2.07, "roomiest_hole_radius_in_the_bulk_A": 1.76, "repeat_in_coincidence_cells": 4, "found_by": "A search of 8,089 trials on interatomic potentials, ranked by the learned PET-MAD, varied the grains' slide, the boundary's number of atoms and its repeat, at the crystal's composition. r²SCAN relaxed the lowest candidates, and this is the lowest of those that ended soundly, or the simplest that ties with it. Another form lies within 3% of its energy."}, "in_the_perfect_crystal": [{"form": "in place of Mo", "r²SCAN": {"site_without_the_guest": {"neighbours": "14 Mo at a mean 2.91 Å", "Voronoi_volume_A3": 15.6}, "guest_to_neighbours_A": {"Mo": [2.81, 2.81, 2.81, 2.81, 2.81, 2.81, 2.81, 2.81, 3.18, 3.18, 3.18, 3.18, 3.18, 3.18]}, "guest_Voronoi_volume_A3": 16.9, "largest_move_of_the_host_A": 0.08, "guest_Bader_charge_e": 1.23}}], "at_the_boundary": [{"form": "in place of Mo, 1.5 Å from the plane", "such_places_per_nm2": 2.25, "r²SCAN": {"site_without_the_guest": {"neighbours": "14 Mo at a mean 3.01 Å", "Voronoi_volume_A3": 17.5}, "guest_off_that_site_A": 0.39, "guest_to_neighbours_A": {"Mo": [2.79, 2.85, 2.85, 2.92, 2.93, 3.16, 3.17, 3.18, 3.21, 3.21, 3.24, 3.25, 3.43, 3.47]}, "guest_Voronoi_volume_A3": 19.7, "largest_move_of_the_host_A": 0.39, "guest_Bader_charge_e": 1.42, "segregation_energy_eV": -1.54}}, {"form": "in place of Mo, 1.5 Å from the plane", "such_places_per_nm2": 2.25, "r²SCAN": {"site_without_the_guest": {"neighbours": "14 Mo at a mean 3.02 Å", "Voronoi_volume_A3": 17.6}, "guest_off_that_site_A": 0.35, "guest_to_neighbours_A": {"Mo": [2.8, 2.86, 2.86, 2.91, 2.94, 3.15, 3.16, 3.19, 3.21, 3.22, 3.24, 3.25, 3.41, 3.48]}, "guest_Voronoi_volume_A3": 19.8, "largest_move_of_the_host_A": 0.52, "guest_Bader_charge_e": 1.42, "segregation_energy_eV": -1.54}}, {"form": "in place of Mo, 1.4 Å from the plane", "such_places_per_nm2": 2.25, "r²SCAN": {"site_without_the_guest": {"neighbours": "14 Mo at a mean 3.03 Å", "Voronoi_volume_A3": 17.8}, "guest_to_neighbours_A": {"Mo": [2.87, 2.87, 2.91, 2.92, 2.94, 3.12, 3.17, 3.18, 3.19, 3.21, 3.24, 3.26, 3.26, 3.49, 3.5]}, "guest_Voronoi_volume_A3": 19.9, "largest_move_of_the_host_A": 0.37, "guest_Bader_charge_e": 1.42, "segregation_energy_eV": -1.49}}, {"form": "in place of Mo, 1.4 Å from the plane (the roomiest site)", "such_places_per_nm2": 2.25, "r²SCAN": {"site_without_the_guest": {"neighbours": "15 Mo at a mean 3.06 Å", "Voronoi_volume_A3": 18.1}, "guest_to_neighbours_A": {"Mo": [2.87, 2.88, 2.92, 2.92, 2.96, 3.12, 3.17, 3.18, 3.19, 3.21, 3.25, 3.25, 3.26, 3.48, 3.5]}, "guest_Voronoi_volume_A3": 19.9, "largest_move_of_the_host_A": 0.41, "guest_Bader_charge_e": 1.42, "segregation_energy_eV": -1.49}}, {"form": "in place of Mo, 2.3 Å from the plane", "such_places_per_nm2": 2.25, "r²SCAN": {"site_without_the_guest": {"neighbours": "12 Mo at a mean 2.89 Å", "Voronoi_volume_A3": 16.3}, "guest_to_neighbours_A": {"Mo": [2.73, 2.82, 2.84, 2.89, 2.91, 2.92, 2.94, 3.1, 3.2, 3.23, 3.24, 3.33, 3.34]}, "guest_Voronoi_volume_A3": 18.7, "largest_move_of_the_host_A": 0.38, "guest_Bader_charge_e": 1.29, "segregation_energy_eV": -0.6}}, {"form": "in place of Mo, 2.4 Å from the plane", "such_places_per_nm2": 2.25, "r²SCAN": {"site_without_the_guest": {"neighbours": "13 Mo at a mean 2.88 Å", "Voronoi_volume_A3": 15.8}, "guest_to_neighbours_A": {"Mo": [2.73, 2.82, 2.83, 2.89, 2.91, 2.92, 2.96, 3.11, 3.2, 3.22, 3.24, 3.31, 3.35]}, "guest_Voronoi_volume_A3": 18.7, "largest_move_of_the_host_A": 0.63, "guest_Bader_charge_e": 1.29, "segregation_energy_eV": -0.58}}, {"form": "in place of Mo, 2.5 Å from the plane (the tightest site)", "such_places_per_nm2": 2.25, "r²SCAN": {"site_without_the_guest": {"neighbours": "13 Mo at a mean 2.85 Å", "Voronoi_volume_A3": 15.2}, "guest_off_that_site_A": 0.38, "guest_to_neighbours_A": {"Mo": [2.73, 2.82, 2.84, 2.89, 2.91, 2.92, 2.94, 3.1, 3.2, 3.21, 3.24, 3.33, 3.36]}, "guest_Voronoi_volume_A3": 18.7, "largest_move_of_the_host_A": 1.39, "guest_Bader_charge_e": 1.29, "segregation_energy_eV": -0.54}}], "lowest_form": {"segregation_energy_eV": {"r²SCAN": -1.54, "PBEsol": -1.38, "RPBE": -1.42}, "agreement": "The methods agree on the sign. In r²SCAN, PBEsol and RPBE the boundary binds the guest. They span 0.16 eV, or 10% of the largest."}, "cohesion": {"method": "The cell is parted at the weakest cut that was found for the clean boundary (others may be as weak) by 13 Å of vacuum, with a dipole correction, and relaxed. The change in the work of separation is the guest's energy on the faces less that in its lowest form at the boundary (Rice and Wang's measure), so a positive one strengthens it and a negative one embrittles it. This is ideal brittle parting, with no plasticity, and it matters only as far as the guest gathers there. r²SCAN relaxed 4 of the potential's forms on the faces. Some places that would also draw an added Mo atom out of the perfect crystal aren't counted for an added guest.", "lab_check": "This sort passed its lab check, of the sign of a guest's effect on cohesion in metals. Most of those measurements are loose, and the size of the change is unchecked.", "with_the_guest_in_its_lowest_form_on_or_just_under_either_face": {"form": "in place of Mo, 0.6 Å beyond the outermost plane of a face", "r²SCAN": {"site_without_the_guest": {"neighbours": "7 Mo at a mean 2.77 Å"}, "guest_off_that_site_A": 0.74, "guest_to_neighbours_A": {"Mo": [3.02, 3.02, 3.09, 3.09, 3.23, 3.23, 3.24, 3.57]}, "largest_move_of_the_host_A": 0.11, "guest_Bader_charge_e": 1.36, "change_in_work_function_eV": -0.45, "segregation_energy_eV": -3.61}, "change_in_work_of_separation_eV_per_guest": {"r²SCAN": -2.07, "PBEsol": -2.1, "RPBE": -1.9}, "at_this_coverage": {"r²SCAN": {"J_m2": -0.37, "percent_of_the_clean_work": -8.1}}, "agreement": "The methods agree on the sign. In r²SCAN, PBEsol and RPBE it lowers the work of separation of the boundary. They span 0.20 eV, or 10% of the largest."}, "with_the_guest_left_where_that_cut_finds_it": {"form": "in place of Mo, 0.6 Å beneath the outermost plane of a face, though open to the vacuum", "r²SCAN": {"site_without_the_guest": {"neighbours": "10 Mo at a mean 2.88 Å"}, "guest_off_that_site_A": 0.75, "guest_to_neighbours_A": {"Mo": [2.9, 2.9, 2.98, 2.98, 3.12, 3.27, 3.27, 3.3, 3.3, 3.54]}, "largest_move_of_the_host_A": 0.2, "guest_Bader_charge_e": 1.4, "change_in_work_function_eV": 0.0, "segregation_energy_eV": -2.47}, "change_in_work_of_separation_eV_per_guest": {"r²SCAN": -0.93, "PBEsol": -0.95, "RPBE": -0.85}, "at_this_coverage": {"r²SCAN": {"J_m2": -0.17, "percent_of_the_clean_work": -3.6}}, "agreement": "The methods agree on the sign. In r²SCAN, PBEsol and RPBE it lowers the work of this parting, which isn't the easiest. They span 0.10 eV, or 11% of the largest."}}, "structure": {"about": "The lowest form at the boundary, relaxed in r²SCAN, in Å, from the guest outwards. The boundary is normal to z.", "cell": [[12.603, 0.0, 0.0], [0.0, 7.045, 0.0], [0.0, 0.0, 26.192]], "atoms": "Y 0.00 0.00 0.00; Mo -0.13 -2.67 0.78; Mo -1.66 2.31 0.14; Mo 1.63 2.33 0.15; Mo 1.63 -2.03 -1.33; Mo -1.62 -2.02 -1.38; Mo 1.61 0.83 -2.59; Mo -1.60 0.83 -2.61; Mo -1.64 0.17 2.72; Mo 1.62 0.19 2.76; Mo 0.03 2.31 2.23; Mo 3.23 0.12 -0.29; Mo -3.23 0.15 -0.32; Mo 2.36 -2.20 1.17; Mo 0.00 2.89 -1.93; Mo 0.01 -1.26 -3.30; Mo -2.68 -2.18 1.04; Mo 0.00 -1.87 3.38; Mo 3.20 2.38 2.22; Mo -3.22 2.40 2.21; Mo 3.15 2.97 -1.90; Mo -3.14 2.97 -1.92; Mo 3.18 -1.25 -3.28; Mo -3.16 -1.25 -3.31; Mo -0.02 0.89 4.88; Mo 0.01 1.54 -4.72; Mo -3.22 -1.89 3.56; Mo 3.16 -1.88 3.63; Mo -4.69 -1.94 -1.22; Mo 4.75 -1.97 -1.12; Mo -4.72 2.39 0.13; Mo 4.74 2.39 0.15; Mo -4.74 0.19 2.64; Mo 4.75 0.83 -2.51; Mo -1.60 3.05 4.20; Mo 4.73 0.21 2.68; Mo -4.74 0.84 -2.55; Mo 1.58 3.06 4.23; Mo 1.58 -3.39 -4.03; Mo -1.56 -3.40 -4.06; Mo 4.85 -2.25 1.45; Mo 1.58 -0.56 -5.41; Mo -1.56 -0.56 -5.44; Mo -5.17 -2.22 1.31; Mo 3.15 1.56 -4.66; Mo -3.14 1.55 -4.69; Mo -3.16 0.90 4.88; Mo 3.13 0.90 4.92; Mo -1.59 -1.19 5.59; Mo 1.55 -1.19 5.61; Mo 6.28 0.10 -0.24; Mo 0.01 -2.66 -6.13; Mo 4.74 -3.38 -3.96; Mo -4.72 -3.38 -4.00; Mo 4.72 3.03 4.27; Mo -4.76 3.02 4.25; Mo 6.28 2.36 2.22; Mo -0.02 -3.31 6.27; Mo 4.73 -0.55 -5.36; Mo -4.72 -0.55 -5.38; Mo -6.30 -1.23 -3.26; Mo -6.29 2.98 -1.90; Mo 1.58 2.28 -6.80; Mo -1.60 1.62 6.99; Mo 1.56 1.62 7.01; Mo 3.16 -2.66 -6.10; Mo -1.56 2.28 -6.83; Mo -3.14 -2.66 -6.12; Mo 4.71 -1.19 5.65; Mo -4.74 -1.19 5.63; Mo 6.28 -1.88 3.66; Mo 0.01 0.15 -7.54; Mo -0.02 -0.50 7.69; Mo -3.17 -3.32 6.32; Mo 3.14 -3.32 6.35; Mo -6.29 1.57 -4.67; Mo 6.28 0.90 4.92; Mo 3.16 0.15 -7.49; Mo -3.13 0.15 -7.51; Mo -3.17 -0.50 7.71; Mo 3.13 -0.50 7.74; Mo 4.74 2.29 -6.75; Mo -4.72 2.29 -6.78; Mo 1.59 -1.92 -8.24; Mo 4.71 1.61 7.04; Mo -4.75 1.61 7.02; Mo -1.56 -1.92 -8.28; Mo -1.59 -2.61 8.41; Mo 1.56 -2.61 8.43; Mo -6.29 -2.65 -6.08; Mo -0.02 2.33 9.07; Mo 0.02 2.99 -8.91; Mo 6.29 -3.33 6.38; Mo 4.74 -1.93 -8.20; Mo -4.71 -1.93 -8.22; Mo 1.64 0.87 -9.57; Mo -6.29 0.15 -7.48; Mo -1.58 0.88 -9.66; Mo 3.19 2.99 -8.87; Mo -3.15 2.99 -8.90; Mo -3.17 2.33 9.10; Mo 3.13 2.32 9.13; Mo -1.60 0.18 9.80; Mo 1.56 0.19 9.82; Mo 6.28 -0.50 7.76; Mo 4.71 -2.61 8.46; Mo -4.74 -2.61 8.45; Mo -0.01 -1.13 -10.53; Mo 4.74 0.85 -9.46; Mo -4.73 0.85 -9.49; Mo -0.02 -1.90 10.52; Mo 4.71 0.18 9.87; Mo -4.76 0.18 9.85; Mo 3.13 -1.20 -10.46; Mo -3.11 -1.17 -10.50; Mo -3.17 -1.90 10.54; Mo 3.13 -1.90 10.57; Mo -6.30 2.99 -8.85; Mo 6.28 2.32 9.16; Mo 1.61 -3.39 -10.90; Mo -1.58 -3.42 -10.92; Mo -1.58 3.01 11.17; Mo 1.54 3.02 11.19; Mo -0.03 0.87 11.78; Mo 1.11 1.24 -12.06; Mo -6.27 -1.23 -10.43; Mo -3.15 0.88 11.81; Mo 3.08 0.89 11.89; Mo 4.74 -3.35 -10.89; Mo -4.75 -3.39 -10.89; Mo -1.46 1.24 -12.22; Mo 3.61 1.24 -11.80; Mo 6.28 -1.89 10.60; Mo -4.73 3.01 11.22; Mo 4.70 3.01 11.24; Mo -3.94 1.15 -11.93; Mo -1.62 -1.23 12.75; Mo 1.58 -1.20 12.78; Mo 6.17 1.24 -11.64; Mo -0.03 -3.35 -12.98; Mo 6.29 0.90 11.98; Mo -4.78 -1.17 12.82; Mo 4.73 -1.13 12.85; Mo 3.10 -3.39 -12.97; Mo -3.14 -3.39 -12.97; Mo 6.30 -3.42 -12.94"}, "run_times": ["relaxations with the learned potential PET-MAD, which propose the guest's sites, 3 runs (128 to 146 atoms): 59 to 217 s each on 16 vCPUs (AMD EPYC, Intel Xeon).", "r²SCAN relaxation, 15 runs (128 to 146 atoms): 177 to 2,064 s each on 8 vCPUs (AMD EPYC, AMD EPYC 9755, Intel Xeon).", "r²SCAN single point, with a search for lower electronic states, in the DFT code, 9 runs (128 to 146 atoms): 340 to 2,169 s each on 16 vCPUs (AMD EPYC, Intel Xeon).", "PBEsol stresses of the perfect crystal, for its lattice, in the DFT code (1 atoms): 5 s on 16 vCPUs (AMD EPYC).", "PBEsol single point, with a search for lower electronic states, in the DFT code, 3 runs (128 to 146 atoms): 144 to 474 s each on 16 vCPUs (AMD EPYC, Intel Xeon).", "RPBE stresses of the perfect crystal, for its lattice, in the DFT code (1 atoms): 4 s on 16 vCPUs (AMD EPYC).", "RPBE single point, with a search for lower electronic states, in the DFT code, 3 runs (128 to 146 atoms): 100 to 885 s each on 16 vCPUs (AMD EPYC, Intel Xeon).", "r²SCAN single point, with a search for lower electronic states, in the DFT code (146 atoms): 43 s on one H200.", "PBEsol single point, with a search for lower electronic states, in the DFT code, 2 runs (146 atoms): 21 to 32 s each on one H200.", "RPBE single point, with a search for lower electronic states, in the DFT code, 2 runs (146 atoms): 25 to 26 s each on one H200.", "r²SCAN relaxation (146 atoms): 13 s on one H200.", "r²SCAN relaxation, 5 runs (146 atoms): 332 to 1,157 s each on 16 vCPUs (AMD EPYC, Intel Xeon).", "r²SCAN single point, with a search for lower electronic states, in the DFT code, 4 runs (146 atoms): 79 to 87 s each on one H100.", "r²SCAN single point, with a search for lower electronic states, in the DFT code, in which at least one calculation stopped for want of memory, 3 runs: 180 to 325 s each on 16 vCPUs (Intel Xeon).", "PBEsol single point, with a search for lower electronic states, in the DFT code, 2 runs (146 atoms): 33 to 36 s each on one H100.", "RPBE single point, with a search for lower electronic states, in the DFT code, 2 runs (146 atoms): 34 s each on one H100."]}